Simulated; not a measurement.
{"material": "P6₃/mcm Sc₅Si₃(0001) on P4/mmm K₂PtCl₄(100)", "family": "metals on semiconductors and insulators", "design": {"substrate": "K2PtCl4", "film": "Sc5Si3", "fit": 1}, "method": "One abrupt interface between two stoichiometric slabs in vacuum, at 0 K, with the film strained to the substrate. Indices are on the axes of each space group's standard setting. Each crystal was relaxed beforehand in r²SCAN+rVV10 in VASP. The learned potential PET-MAD ranked its faces and endings, and with D3 chose the arrangement, and but for magnetic metals and some other magnets set the film's thinning and inner displacements and each slab's far face, which DFT holds as they are. r²SCAN+rVV10 in our DFT code (PAW, 480 eV, dipole correction) relaxed up to 6 Å on each side of the interface, and the same atoms of each slab alone, for up to three pairs of endings. The values are those of the pair with the highest work of separation less the cost of its two cuts, which is the potential's less what the bare slabs gain in DFT. Band edges are those of the unstrained bulk crystals in HSE06, plus any spin–orbit shift from r²SCAN in VASP, lined up by the atoms' potentials in each slab's middle, and followed to the interface along any field there.", "check_against_measurements": {"summary": "The barriers were compared with published measurements on 249 pairs, whatever face was measured and with a pair's two barriers related by its measured gap, and were 0.45 eV off for electrons and 0.53 for holes (root mean square), with the largest misses on wide gaps. Their differences between two substrates under one metal beat predicting none, though for electrons only narrowly without the gaps of over 5 eV, but those between two metals on one substrate didn't: they were 0.44 eV off against 0.38, though 70% of those measured at 0.2 eV or more had the right sign. The works were compared with those of 62 pairs, mostly from liquid drops on ceramics or glass and then raised by 28% (the median by which the solid metals' calculated surface energies exceed their liquids' measured surface tensions), and were 0.76 J/m² too high on average, most of all on nitrides, SiC and diamond, and their differences were worse than predicting none (1.04 against 0.54 J/m²). The dipole is unchecked. Where two metals' barriers were calculated to differ by 0.65 eV or more, the measured difference was typically a third of that, so a ranking of metals is the calculation's, and may not hold in real contacts. The 25 electron barriers that were calculated at 0.6 eV or less, with 1.5 eV or more for holes, were 0.5 eV too low on average. About a fifth of the library was added after this comparison: most of its magnets, ordered alloys and semimetals, every crystal of over 24 atoms, and those with Pr, Nd or a noble gas. Eleven electron barriers with those metals, seven of them Cr's, were then 0.77 eV off, or 0.43 without Cr on BN, which was 2.2 eV too low. Three more were stopped unfinished.", "properties": {"electron barrier": {"bar": "missed, with an error in a change of substrate of 0.63 eV, against a bar of 0.40 and 1.31 for predicting no change", "least_change_taken_as_resolved": "0.65 eV"}, "hole barrier": {"bar": "missed, with an error in a change of substrate of 0.80 eV, against a bar of 0.40 and 1.71 for predicting no change", "least_change_taken_as_resolved": "0.8 eV"}}, "failed": {"a barrier's change between two metals on one substrate": "an error of 0.44 eV, against a bar of 0.40 and 0.38 for predicting no change", "work of separation": "an error in a change of 1.04 J/m², against a bar of 0.45 and 0.54 for predicting no change"}}, "known_limit": "Against measurements of liquid metals on crystals with a gap, this method's works of separation did worse than predicting no change. They are those of ideal, clean faces, and can be many times the measured ones, above all on diamond, SiC and nitrides.", "warnings": ["Nothing tests how far the two crystals would react in time, or whether this interface could be grown. Other faces, endings or oxygen contents can give very different values."], "caution": "Some of these results are doubtful; see the notes after them.", "substrate": {"formula": "K2PtCl4", "space_group": "P4/mmm", "lattice_lengths_A": [6.973, 6.973, 4.049], "face": "(100)", "cells_in_the_ending": 2, "outer_planes_before_relaxing": "K, Cl₄ at 1.9 Å", "on_the_relaxed_bare_face": "each element's outermost atom lies at a depth of 0.0 Å for K, 1.3 Å for Cl and 3.0 Å for Pt", "hse06_gap_eV": 3.07, "r2scan_rvv10_gap_without_spin_orbit_coupling_eV": 2.06, "spin_orbit_coupling_included": true, "bare_ionisation_energy_eV": 4.84, "bare_electron_affinity_eV": 1.77}, "film": {"formula": "Sc5Si3", "space_group": "P6_3/mcm", "lattice_lengths_A": [7.882, 7.882, 5.826], "face": "(0001)", "cells_in_the_ending": 1, "outer_planes_before_relaxing": "Sc₂, Sc₃Si₃ at 1.5 Å, Sc₂ at 2.9 Å", "on_the_relaxed_bare_face": "each element's outermost atom lies at a depth of 0.0 Å for Sc and 1.3 Å for Si", "note": "The lattice lengths are the unstrained crystal's, and the bare levels the strained film's.", "bare_work_function_eV": 2.44}, "fit": "2 cells of Sc₅Si₃(0001) on 4 of K₂PtCl₄(100), with [11-20] along [001], in 112.9 Å² and 148 atoms; the film is strained by +2.7% and +2.1% in the plane and −1.0% along its normal", "values": {"electron_barrier_eV": 0.46, "hole_barrier_eV": 2.61, "work_of_separation_J_per_m2": 2.19, "shortest_distance_across_A": 2.49, "interface_dipole_eV": 0.21}, "standard_errors": {"electron_barrier_eV": 0.2, "hole_barrier_eV": 0.2, "interface_dipole_eV": 0.2}, "definitions": {"electron_barrier_eV": "The substrate's conduction edge less the Fermi level.", "hole_barrier_eV": "The Fermi level less the substrate's valence edge.", "work_of_separation_J_per_m2": "The energy to part the interface into two relaxed slabs, with the film still strained.", "shortest_distance_across_A": "The shortest distance between an atom of the substrate and one of the film.", "interface_dipole_eV": "How far joining raises the film's levels against the substrate's, from where a common vacuum level puts them.", "standard_errors": "Rough allowances for tied endings, a field in a slab, charge in r²SCAN's bands or a semimetal's gap on the k-mesh. They aren't statistical, and leave out the method's own error."}, "search": ["the learned potential PET-MAD, with D3's dispersion, relaxed 30 placings of 3 pairs of endings, and has a work of separation of 1.79 J/m² for this one", "K₂PtCl₄(100) is made neutral by a partly filled outer plane, and ends, before relaxing and in 2 cells of its face, in K, Cl₄ at 1.9 Å", "Sc₅Si₃ ends, before relaxing and in one cell of its face, in Sc₂, Sc₃Si₃ at 1.5 Å, Sc₂ at 2.9 Å"], "other_endings": ["in the same DFT with Sc₅Si₃ ending in Sc, Sc₃Si₃ at 1.5 Å, Sc₂ at 2.9 Å (the cut goes through a plane of Sc₂, and leaves it partly filled, with Sc), which ranks 1.08 J/m² behind: electron barrier 0.74 eV, hole barrier 2.33 eV, dipole +0.33 eV and work of separation 1.09 J/m², with a bare work function of 2.84 eV for Sc₅Si₃ and Sc–Cl nearest across (its joined cell's furthest atom, of Cl, moved 3.12 Å; less sure, for a rearranged joined cell and the start of a reaction or of mixing)", "in the same DFT with Sc₅Si₃ ending in Sc₃Si₃, Sc₂ at 1.5 Å, Sc₃Si₃ at 2.9 Å, which ranks 1.36 J/m² behind: electron barrier 0.79 eV, hole barrier 2.28 eV, dipole +1.68 eV and work of separation 0.84 J/m², with a bare work function of 4.24 eV for Sc₅Si₃ and Sc–Cl nearest across (its joined cell's furthest atom, of Cl, moved 2.88 Å; less sure, for a rearranged joined cell and the start of a reaction or of mixing)"], "bonding": "shortest distance across 2.49 Å (Sc–Cl, the film's atom first); contacts within 1.17 times their covalent radii and 0.7 Å of both atoms' shortest: Sc–Cl 15.1 per nm² at 2.49–2.78 Å, Sc–Pt 3.5 per nm² at 2.57–2.80 Å", "structure": {"cell_A": [[-8.097, 0.0, 0.0], [0.0, -13.945, 0.0], [0.0, 0.0, 44.8]], "symbols": "K Cl Cl Cl Cl K Pt K Pt Cl Cl Cl Cl K K Cl Cl Cl Cl K Pt K Pt Cl Cl Cl Cl K K Cl Cl Cl Cl K Pt K Pt Cl Cl Cl Cl K K Cl Cl Cl Cl K Pt K Pt Cl Cl Cl Cl K K Cl Cl Cl Cl K Pt K Pt Cl Cl Cl Cl K K Cl Cl Cl Cl K Pt K Pt Cl Cl Cl Cl K Sc Sc Sc Si Si Si Sc Sc Sc Sc Sc Si Si Si Sc Sc Sc Sc Sc Si Si Si Sc Sc Sc Sc Sc Si Si Si Sc Sc Sc Sc Sc Si Si Si Sc Sc Sc Sc Sc Si Si Si Sc Sc Sc Sc Sc Si Si Si Sc Sc Sc Sc Sc Si Si Si Sc Sc", "substrate_atoms": 84, "positions_from_the_learned_potential_A": [[-2.03, -6.97, 7.05], [-8.08, -1.66, 8.46], [-8.06, -5.32, 8.46], [-4.09, -1.65, 8.46], [-4.08, -5.31, 8.46], [-2.03, -3.48, 10.14], [-8.07, -6.97, 10.09], [-6.07, -3.48, 10.08], [-4.07, -6.97, 10.09], [-8.09, -5.33, 11.73], [-8.09, -1.64, 11.73], [-4.06, -5.33, 11.73], [-4.06, -1.64, 11.73], [-2.02, -6.97, 13.55], [-6.07, -6.97, 13.55], [0.0, -1.64, 15.4], [0.0, -5.34, 15.4], [-4.05, -1.64, 15.4], [-4.05, -5.34, 15.4], [-2.02, -3.49, 17.03], [0.0, -6.97, 17.03], [-6.07, -3.49, 17.03], [-4.05, -6.97, 17.03], [0.0, -5.34, 18.67], [0.0, -1.64, 18.67], [-4.05, -5.34, 18.67], [-4.05, -1.64, 18.67], [-2.02, -6.97, 20.52], [-6.07, -6.97, 20.52], [-7.96, -1.73, 22.16], [-7.75, -5.39, 22.61], [-3.66, -1.34, 23.12], [-3.22, -5.49, 23.89], [-1.53, -3.09, 24.16], [-1.38, -6.96, 24.02], [-5.55, -3.5, 22.78], [-3.56, -7.12, 25.6], [-0.73, -5.07, 26.9], [-6.96, -2.39, 25.36], [-3.93, -3.4, 26.83], [-1.33, -1.11, 27.03], [-6.65, -6.54, 25.57], [-2.03, -13.94, 7.05], [-8.08, -8.63, 8.46], [-8.06, -12.29, 8.46], [-4.09, -8.63, 8.46], [-4.08, -12.28, 8.46], [-2.03, -10.46, 10.14], [-8.07, -0.0, 10.09], [-6.07, -10.46, 10.08], [-4.07, -13.94, 10.09], [-8.09, -12.31, 11.73], [-8.09, -8.62, 11.73], [-4.06, -12.3, 11.73], [-4.06, -8.61, 11.73], [-2.02, 0.0, 13.55], [-6.07, 0.0, 13.55], [0.0, -8.61, 15.4], [0.0, -12.31, 15.4], [-4.05, -8.61, 15.4], [-4.05, -12.31, 15.4], [-2.02, -10.46, 17.03], [0.0, 0.0, 17.03], [-6.07, -10.46, 17.03], [-4.05, 0.0, 17.03], [0.0, -12.31, 18.67], [0.0, -8.61, 18.67], [-4.05, -12.31, 18.67], [-4.05, -8.61, 18.67], [-2.02, 0.0, 20.52], [-6.07, 0.0, 20.52], [-7.84, -8.55, 23.95], [-7.9, -12.4, 22.53], [-4.28, -8.39, 22.37], [-3.93, -12.12, 21.92], [-1.97, -10.18, 22.84], [-7.54, -0.3, 23.97], [-5.68, -10.56, 23.76], [-3.22, -12.63, 24.1], [-6.85, -12.75, 25.7], [-0.68, -10.04, 26.89], [-3.04, -12.24, 26.34], [-4.69, -8.71, 26.71], [-4.62, -0.78, 26.02], [-2.2, -13.04, 37.75], [-1.35, -7.91, 37.75], [-6.25, -9.74, 37.75], [-0.73, -10.52, 37.73], [-0.24, -0.93, 37.75], [-4.77, -12.27, 37.73], [-7.31, -12.56, 36.64], [-3.26, -10.23, 36.64], [-0.22, -9.64, 35.03], [-5.29, -7.9, 35.03], [-4.27, -13.14, 35.03], [-1.69, -12.16, 35.05], [-6.41, -0.93, 35.04], [-5.73, -10.62, 35.05], [-3.26, -10.23, 33.63], [-7.31, -12.55, 33.63], [-2.27, -13.14, 32.28], [-1.22, -7.89, 32.21], [-6.31, -9.64, 32.18], [-0.79, -10.64, 32.11], [-0.09, -0.93, 32.22], [-4.85, -12.16, 32.21], [-7.26, -12.56, 30.59], [-3.3, -10.11, 30.79], [-0.18, -9.63, 29.42], [-5.28, -7.93, 29.36], [-4.27, -13.1, 29.58], [-1.74, -12.08, 29.61], [-6.36, -1.0, 29.3], [-5.65, -10.63, 29.36], [-3.13, -10.14, 27.9], [-0.63, -12.56, 27.29], [-6.25, -6.07, 37.75], [-5.4, -0.93, 37.75], [-2.2, -2.77, 37.75], [-4.78, -3.54, 37.73], [-4.29, -7.91, 37.75], [-0.73, -5.3, 37.73], [-3.26, -5.59, 36.64], [-7.31, -3.26, 36.64], [-4.27, -2.67, 35.03], [-1.24, -0.93, 35.03], [-0.22, -6.17, 35.03], [-5.73, -5.19, 35.05], [-2.37, -7.9, 35.04], [-1.69, -3.65, 35.05], [-7.31, -3.26, 33.63], [-3.26, -5.58, 33.63], [-6.33, -6.18, 32.17], [-5.27, -0.93, 32.19], [-2.28, -2.65, 32.27], [-4.84, -3.67, 32.19], [-4.18, -7.88, 32.2], [-0.81, -5.16, 32.14], [-3.32, -5.61, 30.7], [-7.25, -3.27, 30.74], [-4.26, -2.75, 29.37], [-1.3, -0.94, 29.65], [-0.24, -6.1, 29.43], [-5.75, -5.21, 29.24], [-2.35, -7.84, 29.36], [-1.66, -3.66, 29.66], [-7.58, -2.98, 27.8], [-3.21, -5.65, 27.6]], "relaxed_positions_A": [[-2.03, -6.97, 7.05], [-8.08, -1.66, 8.46], [-8.06, -5.32, 8.46], [-4.09, -1.65, 8.46], [-4.08, -5.31, 8.46], [-2.03, -3.48, 10.14], [-8.07, -6.97, 10.09], [-6.07, -3.48, 10.08], [-4.07, -6.97, 10.09], [-8.09, -5.33, 11.73], [-8.09, -1.64, 11.73], [-4.06, -5.33, 11.73], [-4.06, -1.64, 11.73], [-2.02, -6.97, 13.55], [-6.07, -6.97, 13.55], [0.0, -1.64, 15.4], [0.0, -5.34, 15.4], [-4.05, -1.64, 15.4], [-4.05, -5.34, 15.4], [-2.02, -3.49, 17.03], [0.0, -6.97, 17.03], [-6.07, -3.49, 17.03], [-4.05, -6.97, 17.03], [0.0, -5.34, 18.67], [0.0, -1.64, 18.67], [-4.05, -5.34, 18.67], [-4.05, -1.64, 18.67], [-2.02, -6.97, 20.52], [-6.07, -6.97, 20.52], [-8.21, -0.96, 22.63], [-8.19, -5.41, 22.36], [-3.94, -1.58, 22.58], [-3.44, -5.19, 23.21], [-1.72, -2.99, 24.18], [-1.72, -6.59, 23.98], [-6.15, -3.31, 22.14], [-3.38, -7.65, 25.54], [-0.28, -5.8, 26.89], [-6.96, -3.19, 25.3], [-3.8, -3.85, 26.61], [-1.84, -1.18, 26.88], [-5.99, -6.08, 24.73], [-2.03, -13.94, 7.05], [-8.08, -8.63, 8.46], [-8.06, -12.29, 8.46], [-4.09, -8.63, 8.46], [-4.08, -12.28, 8.46], [-2.03, -10.46, 10.14], [-8.07, -0.0, 10.09], [-6.07, -10.46, 10.08], [-4.07, -13.94, 10.09], [-8.09, -12.31, 11.73], [-8.09, -8.62, 11.73], [-4.06, -12.3, 11.73], [-4.06, -8.61, 11.73], [-2.02, 0.0, 13.55], [-6.07, 0.0, 13.55], [0.0, -8.61, 15.4], [0.0, -12.31, 15.4], [-4.05, -8.61, 15.4], [-4.05, -12.31, 15.4], [-2.02, -10.46, 17.03], [0.0, 0.0, 17.03], [-6.07, -10.46, 17.03], [-4.05, 0.0, 17.03], [0.0, -12.31, 18.67], [0.0, -8.61, 18.67], [-4.05, -12.31, 18.67], [-4.05, -8.61, 18.67], [-2.02, 0.0, 20.52], [-6.07, 0.0, 20.52], [-8.11, -8.07, 24.38], [-7.69, -11.34, 21.68], [-4.48, -8.35, 22.62], [-3.58, -12.14, 22.37], [-1.83, -9.87, 22.89], [-7.75, 0.36, 24.46], [-6.06, -10.51, 23.94], [-3.29, -12.24, 24.61], [-6.78, -12.62, 26.27], [-0.71, -10.21, 26.66], [-3.67, -12.08, 26.82], [-5.29, -8.64, 26.72], [-4.86, -1.0, 25.45], [-1.97, -13.25, 37.65], [-1.12, -8.12, 37.65], [-6.01, -9.95, 37.65], [-0.5, -10.73, 37.64], [-0.01, -1.15, 37.65], [-4.54, -12.48, 37.64], [-7.08, -12.77, 36.54], [-3.03, -10.44, 36.54], [0.01, -9.85, 34.93], [-5.06, -8.12, 34.93], [-4.04, -13.35, 34.93], [-1.45, -12.37, 34.95], [-6.18, -1.14, 34.95], [-5.5, -10.83, 34.95], [-3.03, -10.44, 33.54], [-7.08, -12.76, 33.54], [-2.05, -13.37, 32.09], [-1.0, -8.12, 32.09], [-6.12, -9.83, 32.13], [-0.59, -10.87, 32.03], [0.15, -1.14, 32.09], [-4.65, -12.34, 32.03], [-7.06, -12.85, 30.5], [-3.07, -10.4, 30.59], [-0.06, -9.99, 29.25], [-5.13, -8.12, 29.39], [-4.07, -13.27, 29.3], [-1.46, -12.41, 29.42], [-6.13, -1.28, 29.13], [-5.52, -10.79, 29.46], [-3.03, -9.59, 27.35], [-1.18, -12.76, 26.37], [-6.01, -6.28, 37.65], [-5.17, -1.15, 37.65], [-1.97, -2.98, 37.65], [-4.54, -3.76, 37.64], [-4.06, -8.12, 37.65], [-0.49, -5.51, 37.64], [-3.03, -5.8, 36.54], [-7.08, -3.47, 36.54], [-4.04, -2.88, 34.93], [-1.01, -1.14, 34.93], [0.01, -6.38, 34.93], [-5.5, -5.4, 34.95], [-2.13, -8.12, 34.95], [-1.45, -3.86, 34.95], [-7.08, -3.47, 33.54], [-3.03, -5.79, 33.54], [-6.1, -6.38, 32.14], [-5.04, -1.14, 32.05], [-2.04, -2.86, 32.11], [-4.6, -3.87, 32.12], [-3.92, -8.1, 32.1], [-0.59, -5.38, 32.08], [-3.09, -5.76, 30.63], [-6.98, -3.48, 30.66], [-4.0, -3.01, 29.19], [-0.99, -1.16, 29.33], [0.02, -6.34, 29.4], [-5.51, -5.43, 29.24], [-2.16, -8.06, 29.33], [-1.37, -3.87, 29.46], [-7.19, -3.61, 27.74], [-2.79, -6.03, 27.45]], "largest_force_eV_per_A": 0.04}, "notes_on_the_results": {"warnings": ["K₂PtCl₄'s bare levels, and so the dipole, are those of its partly filled plane, and may be far from a real surface's. So may the line-up, where the crystals hardly bond.", "The Fermi level has reached r²SCAN's own conduction band, whose carriers hold it back, so the barriers are less sure. The edges are read just behind the relaxed atoms.", "The joined cell has rearranged, moving an atom of K in K₂PtCl₄ by 2.9 Å and an atom of Sc in Sc₅Si₃ by 2.6 Å, and another search could end elsewhere.", "The crystals have begun to react or mix, and the values include that. These atoms have lost at least half of their shortest bonds to their own crystal, and are bonded to the other: 3 Pt of K₂PtCl₄ (from Cl to Sc), 5 Cl of K₂PtCl₄ (from Pt to Sc) and 1 Sc of Sc₅Si₃ (from Si to Cl)."]}, "run_times": ["structure search with the learned potential PET-MAD and D3 (148 atoms): 474 s on 16 vCPUs (AMD EPYC).", "r²SCAN+rVV10 potentials and edges of a bulk crystal in our DFT code (7 atoms): 5 s on 16 vCPUs (AMD EPYC).", "HSE06 band edges of a bulk crystal in our DFT code (7 atoms): 10 s on 16 vCPUs (Intel Xeon).", "r²SCAN+rVV10 relaxation of a slab in our DFT code, 7 runs (64 to 148 atoms): 40 to 1,199 s each on 16 vCPUs (AMD EPYC, Intel Xeon).", "r²SCAN+rVV10 single point of a slab in our DFT code, 7 runs (64 to 148 atoms): 32 to 556 s each on 16 vCPUs (AMD EPYC, Intel Xeon)."]}